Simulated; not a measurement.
{"material": "F-43m BAs(110) on Pa-3 PtP₂(110)", "family": "junctions of semiconductors and insulators", "design": {"substrate": "PtP2", "film": "BAs", "fit": 1}, "method": "One abrupt interface between two stoichiometric slabs in vacuum, at 0 K, with the film strained to the substrate. Indices are on the axes of each space group's standard setting. Each crystal was relaxed beforehand in r²SCAN+rVV10 in VASP. The learned potential PET-MAD ranked its faces and endings, and with D3 chose the arrangement, and but for magnetic metals and some other magnets set the film's thinning and inner displacements and each slab's far face, which DFT holds as they are. r²SCAN+rVV10 in our DFT code (PAW, 480 eV, dipole correction) relaxed up to 6 Å on each side of the interface, and the same atoms of each slab alone, for up to three pairs of endings. The values are those of the pair with the highest work of separation less the cost of its two cuts, which is the potential's less what the bare slabs gain in DFT. Band edges are those of the unstrained bulk crystals in HSE06, plus any spin–orbit shift from r²SCAN in VASP, lined up by the atoms' potentials in each slab's middle, and followed to the interface along any field there.", "check_against_measurements": {"summary": "The valence offsets were compared with published measurements on 103 pairs, whatever face was measured, and the conduction offsets on 40, many of them derived from measured gaps. They were 0.91 and 0.93 eV off (root mean square). Half of the valence offsets were within 0.38 eV, but 19 missed by over 1 eV, and the worst by 3.9 eV. Sorted afterwards, those with a face that is said to be made neutral by a partly filled plane, or with a warning of a field, did no better than predicting no change, and those with a gap of over 6 eV were about 1.2 eV off. The work and the dipole are unchecked. About a fifth of the library was added after this comparison: most of its magnets, ordered alloys and semimetals, every crystal of over 24 atoms, and those with Pr, Nd or a noble gas.", "properties": {"valence offset": {"bar": "missed, with a mean error in a change of 0.92 eV, against a bar of 0.35 and 1.76 for predicting no change", "least_change_taken_as_resolved": "0.95 eV"}, "conduction offset": {"bar": "missed, with a mean error in a change of 0.70 eV, against a bar of 0.35 and 1.42 for predicting no change", "least_change_taken_as_resolved": "0.95 eV"}}}, "known_limit": "Our DFT code often warns that a k-mesh, which is shifted off Γ, lacks the crystal's symmetry. For 107 bulk crystals with that warning, the HSE06 gaps were within 0.1 eV of VASP's. Its effect on the slabs is untested.", "warnings": ["Nothing tests how far the two crystals would react in time, or whether this interface could be grown. Other faces, endings or oxygen contents can give very different values."], "caution": "Some of these results are doubtful; see the notes after them.", "substrate": {"formula": "PtP2", "space_group": "Pa-3", "lattice_lengths_A": [5.713, 5.713, 5.713], "face": "(110)", "cells_in_the_ending": 1, "outer_planes_before_relaxing": "P, Pt₂P₂ at 0.9 Å, P₂ at 1.9 Å, Pt₂P₂ at 2.9 Å (the cut goes through a plane of P₂, and leaves it partly filled, with P)", "on_the_relaxed_bare_face": "each element's outermost atom lies at a depth of 0.0 Å for P and 1.0 Å for Pt", "hse06_gap_eV": 1.76, "r2scan_rvv10_gap_without_spin_orbit_coupling_eV": 1.41, "spin_orbit_coupling_included": true, "bare_ionisation_energy_eV": 5.85, "bare_electron_affinity_eV": 4.09}, "film": {"formula": "BAs", "space_group": "F-43m", "lattice_lengths_A": [4.78, 4.78, 4.78], "face": "(110)", "cells_in_the_ending": 1, "outer_planes_before_relaxing": "BAs, BAs at 1.7 Å", "on_the_relaxed_bare_face": "each element's outermost atom lies at a depth of 0.0 Å for As and 0.6 Å for B", "note": "The lattice lengths are the unstrained crystal's, and the bare levels the strained film's.", "hse06_gap_eV": 1.75, "r2scan_rvv10_gap_without_spin_orbit_coupling_eV": 1.34, "spin_orbit_coupling_included": true, "bare_ionisation_energy_eV": 5.28, "bare_electron_affinity_eV": 3.53}, "fit": "3 cells of BAs(110) on 1 of PtP₂(110), with [1-1-2] along [001], in 46.2 Å² and 150 atoms; the film is strained by −2.4% and −2.4% in the plane and +0.9% along its normal", "values": {"valence_offset_eV": 0.63, "conduction_offset_eV": 0.63, "work_of_separation_J_per_m2": 2.17, "shortest_distance_across_A": 1.96, "interface_dipole_eV": 0.06, "alignment": "staggered (type II), with the lower conduction edge in PtP₂ and the higher valence edge in BAs"}, "standard_errors": {}, "definitions": {"valence_offset_eV": "The film's valence edge less the substrate's.", "conduction_offset_eV": "The film's conduction edge less the substrate's.", "work_of_separation_J_per_m2": "The energy to part the interface into two relaxed slabs, with the film still strained.", "shortest_distance_across_A": "The shortest distance between an atom of the substrate and one of the film.", "interface_dipole_eV": "How far joining raises the film's levels against the substrate's, from where a common vacuum level puts them."}, "search": ["the learned potential PET-MAD, with D3's dispersion, relaxed 32 placings, and has a work of separation of 2.39 J/m² for this one", "PtP₂ ends, before relaxing and in one cell of its face, in P, Pt₂P₂ at 0.9 Å, P₂ at 1.9 Å, Pt₂P₂ at 2.9 Å (the cut goes through a plane of P₂, and leaves it partly filled, with P)", "BAs ends, before relaxing and in one cell of its face, in BAs, BAs at 1.7 Å"], "other_endings": [], "bonding": "shortest distance across 1.96 Å (B–P, the film's atom first); contacts within 1.17 times their covalent radii and 0.7 Å of both atoms' shortest: B–P 4.3 per nm² at 1.96–2.07 Å, B–Pt 2.2 per nm² at 2.14 Å, As–P 2.2 per nm² at 2.22 Å, As–Pt 4.3 per nm² at 2.56–2.69 Å", "structure": {"cell_A": [[5.713, 0.0, 0.0], [0.0, 8.079, 0.0], [0.0, 0.0, 60.48]], "symbols": "P Pt Pt P P P P Pt Pt P P P P Pt Pt P P P P Pt Pt P P P P Pt Pt P P P P Pt Pt P P P P Pt Pt P P P P Pt Pt P P P P Pt Pt P P P P Pt Pt P P P P Pt Pt P P P B As B As B As B As B As B As B As B As B As B As B As B As B As B As B As B As B As B As B As B As B As B As B As B As B As B As B As B As B As B As B As B As B As B As B As B As B As B As B As B As B As B As", "substrate_atoms": 66, "positions_from_the_learned_potential_A": [[3.56, 0.91, 7.55], [0.05, 3.97, 8.55], [5.61, 0.21, 8.52], [2.21, 4.77, 8.26], [3.59, 3.02, 8.5], [2.2, 0.08, 9.16], [5.08, 6.11, 9.33], [2.84, 2.01, 10.53], [2.87, 6.04, 10.28], [5.06, 1.16, 10.5], [0.66, 2.87, 10.43], [0.62, 6.07, 11.17], [3.48, 4.07, 11.52], [5.71, 8.06, 12.42], [5.71, 4.06, 12.4], [2.22, 0.84, 12.46], [3.48, 7.16, 12.38], [2.23, 4.04, 13.3], [5.08, 2.02, 13.54], [2.86, 6.06, 14.43], [2.86, 2.02, 14.43], [5.08, 5.17, 14.43], [0.63, 6.95, 14.43], [0.63, 2.02, 15.32], [3.48, 0.0, 15.56], [0.0, 4.04, 16.45], [0.0, 0.0, 16.45], [2.23, 4.93, 16.45], [3.48, 3.15, 16.45], [2.23, 0.0, 17.34], [5.08, 6.06, 17.58], [2.86, 2.02, 18.47], [2.86, 6.06, 18.47], [5.08, 1.13, 18.47], [0.63, 2.91, 18.47], [0.63, 6.06, 19.36], [3.48, 4.04, 19.6], [0.0, 0.0, 20.49], [0.0, 4.04, 20.49], [2.23, 0.89, 20.49], [3.48, 7.19, 20.49], [2.23, 4.04, 21.38], [5.08, 2.02, 21.62], [2.86, 6.06, 22.51], [2.86, 2.02, 22.51], [5.08, 5.17, 22.51], [0.63, 6.95, 22.51], [0.63, 2.02, 23.4], [3.48, 0.0, 23.64], [0.0, 4.04, 24.51], [0.0, 8.08, 24.52], [2.23, 4.94, 24.54], [3.49, 3.15, 24.52], [2.23, 0.0, 25.42], [5.08, 6.07, 25.64], [2.89, 2.01, 26.5], [2.85, 6.08, 26.57], [5.1, 1.13, 26.56], [0.65, 2.9, 26.48], [0.63, 6.06, 27.41], [3.57, 4.04, 27.61], [5.7, 8.02, 28.53], [0.05, 4.04, 28.46], [2.18, 0.96, 28.73], [3.52, 7.23, 28.69], [2.16, 3.55, 29.12], [0.14, 6.35, 52.37], [4.08, 7.12, 52.93], [1.33, 1.13, 51.05], [1.33, 7.18, 51.02], [0.38, 6.52, 49.3], [4.18, 7.18, 49.32], [3.24, 6.52, 47.61], [1.32, 7.18, 47.61], [0.38, 6.52, 45.91], [4.18, 7.18, 45.91], [3.24, 6.52, 44.2], [1.32, 7.18, 44.2], [0.38, 6.52, 42.5], [4.18, 7.18, 42.5], [1.33, 1.13, 40.79], [1.32, 7.18, 40.79], [0.38, 6.52, 39.09], [4.18, 7.18, 39.09], [3.24, 6.52, 37.38], [1.32, 7.18, 37.38], [0.38, 6.52, 35.68], [4.18, 7.18, 35.68], [3.21, 6.53, 33.97], [1.29, 7.18, 33.98], [0.29, 6.48, 32.31], [4.11, 7.19, 32.22], [3.09, 6.53, 30.48], [1.18, 7.19, 30.66], [2.04, 3.66, 52.37], [0.28, 4.42, 52.93], [3.24, 6.51, 51.05], [3.23, 4.49, 51.02], [2.29, 3.82, 49.3], [0.37, 4.48, 49.32], [5.14, 3.83, 47.61], [3.22, 4.49, 47.61], [2.29, 3.83, 45.91], [0.37, 4.49, 45.91], [5.14, 3.83, 44.2], [3.22, 4.49, 44.2], [2.29, 3.83, 42.5], [0.37, 4.49, 42.5], [3.24, 6.52, 40.79], [3.22, 4.49, 40.79], [2.29, 3.83, 39.09], [0.37, 4.49, 39.09], [5.14, 3.83, 37.38], [3.22, 4.49, 37.38], [2.29, 3.83, 35.68], [0.37, 4.49, 35.68], [5.14, 3.81, 33.98], [3.23, 4.51, 34.03], [2.28, 3.84, 32.39], [0.36, 4.47, 32.27], [5.14, 3.83, 30.52], [3.25, 4.54, 30.78], [3.95, 0.96, 52.37], [2.18, 1.73, 52.93], [5.14, 3.82, 51.05], [5.14, 1.8, 51.02], [4.19, 1.13, 49.3], [2.27, 1.79, 49.32], [1.33, 1.13, 47.61], [5.13, 1.8, 47.61], [4.19, 1.13, 45.91], [2.27, 1.8, 45.91], [1.33, 1.13, 44.2], [5.13, 1.8, 44.2], [4.19, 1.13, 42.5], [2.27, 1.8, 42.5], [5.14, 3.83, 40.79], [5.13, 1.8, 40.79], [4.19, 1.13, 39.09], [2.27, 1.8, 39.09], [1.33, 1.13, 37.38], [5.13, 1.8, 37.38], [4.19, 1.13, 35.68], [2.27, 1.8, 35.68], [1.37, 1.13, 33.97], [5.16, 1.79, 33.97], [4.26, 1.13, 32.24], [2.37, 1.83, 32.29], [1.48, 1.11, 30.65], [5.24, 1.76, 30.5]], "relaxed_positions_A": [[3.56, 0.91, 7.55], [0.05, 3.97, 8.55], [5.61, 0.21, 8.52], [2.21, 4.77, 8.26], [3.59, 3.02, 8.5], [2.2, 0.08, 9.16], [5.08, 6.11, 9.33], [2.84, 2.01, 10.53], [2.87, 6.04, 10.28], [5.06, 1.16, 10.5], [0.66, 2.87, 10.43], [0.62, 6.07, 11.17], [3.48, 4.07, 11.52], [5.71, 8.06, 12.42], [5.71, 4.06, 12.4], [2.22, 0.84, 12.46], [3.48, 7.16, 12.38], [2.23, 4.04, 13.3], [5.08, 2.02, 13.54], [2.86, 6.06, 14.43], [2.86, 2.02, 14.43], [5.08, 5.17, 14.43], [0.63, 6.95, 14.43], [0.63, 2.02, 15.32], [3.48, 0.0, 15.56], [0.0, 4.04, 16.45], [0.0, 0.0, 16.45], [2.23, 4.93, 16.45], [3.48, 3.15, 16.45], [2.23, 0.0, 17.34], [5.08, 6.06, 17.58], [2.86, 2.02, 18.47], [2.86, 6.06, 18.47], [5.08, 1.13, 18.47], [0.63, 2.91, 18.47], [0.63, 6.06, 19.36], [3.48, 4.04, 19.6], [0.0, 0.0, 20.49], [0.0, 4.04, 20.49], [2.23, 0.89, 20.49], [3.48, 7.19, 20.49], [2.23, 4.04, 21.38], [5.08, 2.02, 21.62], [2.86, 6.06, 22.51], [2.86, 2.02, 22.51], [5.08, 5.17, 22.51], [0.63, 6.95, 22.51], [0.63, 2.02, 23.4], [3.48, 0.0, 23.64], [0.0, 4.04, 24.51], [0.01, 8.08, 24.54], [2.23, 4.94, 24.54], [3.49, 3.14, 24.52], [2.24, -0.0, 25.43], [5.08, 6.06, 25.66], [2.88, 2.01, 26.52], [2.86, 6.06, 26.58], [5.09, 1.14, 26.58], [0.65, 2.91, 26.49], [0.64, 6.05, 27.45], [3.54, 4.02, 27.64], [5.71, 8.02, 28.54], [0.03, 4.08, 28.49], [2.2, 0.94, 28.71], [3.53, 7.21, 28.7], [2.11, 3.6, 29.17], [0.14, 6.37, 52.4], [4.08, 7.14, 52.96], [1.33, 1.15, 51.07], [1.33, 7.2, 51.05], [0.38, 6.54, 49.33], [4.17, 7.2, 49.35], [3.24, 6.54, 47.64], [1.32, 7.2, 47.64], [0.38, 6.54, 45.94], [4.18, 7.2, 45.94], [3.24, 6.54, 44.23], [1.32, 7.2, 44.23], [0.38, 6.54, 42.53], [4.18, 7.2, 42.53], [1.33, 1.15, 40.82], [1.32, 7.2, 40.82], [0.38, 6.54, 39.12], [4.18, 7.2, 39.12], [3.24, 6.54, 37.41], [1.32, 7.2, 37.41], [0.38, 6.54, 35.71], [4.18, 7.2, 35.71], [3.21, 6.55, 33.99], [1.29, 7.2, 34.0], [0.28, 6.5, 32.33], [4.1, 7.22, 32.25], [3.09, 6.54, 30.49], [1.17, 7.2, 30.67], [2.04, 3.68, 52.4], [0.27, 4.44, 52.96], [3.23, 6.53, 51.07], [3.23, 4.51, 51.05], [2.28, 3.84, 49.33], [0.37, 4.5, 49.35], [5.14, 3.85, 47.64], [3.22, 4.51, 47.64], [2.28, 3.85, 45.94], [0.37, 4.51, 45.94], [5.14, 3.85, 44.23], [3.22, 4.51, 44.23], [2.28, 3.85, 42.53], [0.37, 4.51, 42.53], [3.24, 6.54, 40.82], [3.22, 4.51, 40.82], [2.28, 3.85, 39.12], [0.37, 4.51, 39.12], [5.14, 3.85, 37.41], [3.22, 4.51, 37.41], [2.28, 3.85, 35.71], [0.37, 4.51, 35.71], [5.13, 3.83, 34.01], [3.23, 4.53, 34.06], [2.27, 3.87, 32.42], [0.34, 4.48, 32.29], [5.13, 3.88, 30.54], [3.25, 4.56, 30.81], [3.95, 0.98, 52.4], [2.18, 1.75, 52.96], [5.14, 3.84, 51.07], [5.13, 1.82, 51.05], [4.19, 1.15, 49.33], [2.27, 1.81, 49.35], [1.33, 1.15, 47.64], [5.13, 1.82, 47.64], [4.19, 1.15, 45.94], [2.27, 1.82, 45.94], [1.33, 1.15, 44.23], [5.13, 1.82, 44.23], [4.19, 1.15, 42.53], [2.27, 1.82, 42.53], [5.14, 3.85, 40.82], [5.13, 1.82, 40.82], [4.19, 1.15, 39.12], [2.27, 1.82, 39.12], [1.33, 1.15, 37.41], [5.13, 1.82, 37.41], [4.19, 1.15, 35.71], [2.27, 1.82, 35.71], [1.37, 1.15, 33.99], [5.16, 1.81, 33.99], [4.26, 1.16, 32.26], [2.37, 1.85, 32.31], [1.49, 1.14, 30.65], [5.24, 1.77, 30.46]], "largest_force_eV_per_A": 0.023}, "notes_on_the_results": {"warnings": ["Alone, the slab of PtP₂ has states deep in its gap, as a face that isn't fully reconstructed does. Its bare levels, the dipole and the work may therefore be far from a real surface's, and so may the line-up where the crystals hardly bond."]}, "run_times": ["structure search with the learned potential PET-MAD and D3 (150 atoms): 207 s on 16 vCPUs (Intel Xeon).", "r²SCAN+rVV10 potentials and edges of a bulk crystal in our DFT code, 2 runs (2 to 12 atoms): 4 s each on 16 vCPUs (AMD EPYC).", "HSE06 band edges of a bulk crystal in our DFT code, 2 runs (2 to 12 atoms): 7 to 8 s each on 16 vCPUs (AMD EPYC, Intel Xeon).", "r²SCAN+rVV10 relaxation of a slab in our DFT code, 3 runs (66 to 150 atoms): 123 to 562 s each on 16 vCPUs (Intel Xeon).", "r²SCAN+rVV10 single point of a slab in our DFT code, 3 runs (66 to 150 atoms): 64 to 530 s each on 16 vCPUs (Intel Xeon)."]}